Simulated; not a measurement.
{"material": "Pm-3n Mo₃Ga(100) on P6₃mc CdS(11-20)", "family": "metals on semiconductors and insulators", "design": {"substrate": "CdS", "film": "Mo3Ga", "fit": 1}, "method": "One abrupt interface between two stoichiometric slabs in vacuum, at 0 K, with the film strained to the substrate. Indices are on the axes of each space group's standard setting. Each crystal was relaxed beforehand in r²SCAN+rVV10 in VASP. The learned potential PET-MAD ranked its faces and endings, and with D3 chose the arrangement, and but for magnetic metals and some other magnets set the film's thinning and inner displacements and each slab's far face, which DFT holds as they are. r²SCAN+rVV10 in our DFT code (PAW, 480 eV, dipole correction) relaxed up to 6 Å on each side of the interface, and the same atoms of each slab alone, for up to three pairs of endings. The values are those of the pair with the highest work of separation less the cost of its two cuts, which is the potential's less what the bare slabs gain in DFT. Band edges are those of the unstrained bulk crystals in HSE06, plus any spin–orbit shift from r²SCAN in VASP, lined up by the atoms' potentials in each slab's middle, and followed to the interface along any field there.", "check_against_measurements": {"summary": "The barriers were compared with published measurements on 249 pairs, whatever face was measured and with a pair's two barriers related by its measured gap, and were 0.45 eV off for electrons and 0.53 for holes (root mean square), with the largest misses on wide gaps. Their differences between two substrates under one metal beat predicting none, though for electrons only narrowly without the gaps of over 5 eV, but those between two metals on one substrate didn't: they were 0.44 eV off against 0.38, though 70% of those measured at 0.2 eV or more had the right sign. The works were compared with those of 62 pairs, mostly from liquid drops on ceramics or glass and then raised by 28% (the median by which the solid metals' calculated surface energies exceed their liquids' measured surface tensions), and were 0.76 J/m² too high on average, most of all on nitrides, SiC and diamond, and their differences were worse than predicting none (1.04 against 0.54 J/m²). The dipole is unchecked. Where two metals' barriers were calculated to differ by 0.65 eV or more, the measured difference was typically a third of that, so a ranking of metals is the calculation's, and may not hold in real contacts. The 25 electron barriers that were calculated at 0.6 eV or less, with 1.5 eV or more for holes, were 0.5 eV too low on average. About a fifth of the library was added after this comparison: most of its magnets, ordered alloys and semimetals, every crystal of over 24 atoms, and those with Pr, Nd or a noble gas. Eleven electron barriers with those metals, seven of them Cr's, were then 0.77 eV off, or 0.43 without Cr on BN, which was 2.2 eV too low. Three more were stopped unfinished.", "properties": {"electron barrier": {"bar": "missed, with an error in a change of substrate of 0.63 eV, against a bar of 0.40 and 1.31 for predicting no change", "least_change_taken_as_resolved": "0.65 eV"}, "hole barrier": {"bar": "missed, with an error in a change of substrate of 0.80 eV, against a bar of 0.40 and 1.71 for predicting no change", "least_change_taken_as_resolved": "0.8 eV"}}, "failed": {"a barrier's change between two metals on one substrate": "an error of 0.44 eV, against a bar of 0.40 and 0.38 for predicting no change", "work of separation": "an error in a change of 1.04 J/m², against a bar of 0.45 and 0.54 for predicting no change"}}, "known_limit": "Against measurements of liquid metals on crystals with a gap, this method's works of separation did worse than predicting no change. They are those of ideal, clean faces, and can be many times the measured ones, above all on diamond, SiC and nitrides.", "warnings": ["Nothing tests how far the two crystals would react in time, or whether this interface could be grown. Other faces, endings or oxygen contents can give very different values."], "caution": "Some of these results are doubtful; see the notes after them.", "substrate": {"formula": "CdS", "space_group": "P6_3mc", "lattice_lengths_A": [4.149, 4.149, 6.761], "face": "(11-20)", "cells_in_the_ending": 1, "outer_planes_before_relaxing": "Cd₂S₂, Cd₂S₂ at 2.1 Å", "on_the_relaxed_bare_face": "each element's outermost atom lies at a depth of 0.0 Å for S and 0.6 Å for Cd", "hse06_gap_eV": 2.19, "r2scan_rvv10_gap_without_spin_orbit_coupling_eV": 1.59, "spin_orbit_coupling_included": true, "bare_ionisation_energy_eV": 6.67, "bare_electron_affinity_eV": 4.48}, "film": {"formula": "Mo3Ga", "space_group": "Pm-3n", "lattice_lengths_A": [4.935, 4.935, 4.935], "face": "(100)", "cells_in_the_ending": 1, "outer_planes_before_relaxing": "Mo, Mo₂Ga at 1.2 Å, Mo at 2.5 Å", "on_the_relaxed_bare_face": "each element's outermost atom lies at a depth of 0.0 Å for Mo and 0.9 Å for Ga", "note": "The lattice lengths are the unstrained crystal's, and the bare levels the strained film's.", "bare_work_function_eV": 4.17}, "fit": "2 cells of Mo₃Ga(100) on 1 of CdS(11-20), with [01-1] along [0001], in 48.6 Å² and 76 atoms; the film is strained by +3.0% and −3.1% in the plane and +0.3% along its normal", "values": {"electron_barrier_eV": 0.77, "hole_barrier_eV": 1.42, "work_of_separation_J_per_m2": 2.14, "shortest_distance_across_A": 2.38, "interface_dipole_eV": -1.08}, "standard_errors": {"work_of_separation_J_per_m2": 0.14, "electron_barrier_eV": 0.35, "hole_barrier_eV": 0.35, "interface_dipole_eV": 0.62, "shortest_distance_across_A": 0.04}, "definitions": {"electron_barrier_eV": "The substrate's conduction edge less the Fermi level.", "hole_barrier_eV": "The Fermi level less the substrate's valence edge.", "work_of_separation_J_per_m2": "The energy to part the interface into two relaxed slabs, with the film still strained.", "shortest_distance_across_A": "The shortest distance between an atom of the substrate and one of the film.", "interface_dipole_eV": "How far joining raises the film's levels against the substrate's, from where a common vacuum level puts them.", "standard_errors": "Rough allowances for tied endings, a field in a slab, charge in r²SCAN's bands or a semimetal's gap on the k-mesh. They aren't statistical, and leave out the method's own error."}, "search": ["the learned potential PET-MAD, with D3's dispersion, relaxed 32 placings of 2 pairs of endings, and has a work of separation of 2.16 J/m² for this one", "CdS ends, before relaxing and in one cell of its face, in Cd₂S₂, Cd₂S₂ at 2.1 Å", "Mo₃Ga ends, before relaxing and in one cell of its face, in Mo, Mo₂Ga at 1.2 Å, Mo at 2.5 Å"], "other_endings": ["in the same DFT with Mo₃Ga ending in Mo₂Ga, Mo at 1.2 Å, Mo₂Ga at 2.5 Å, which ranks 0.26 J/m² behind: electron barrier 0.08 eV, hole barrier 2.11 eV, dipole +0.15 eV and work of separation 1.85 J/m², with a bare work function of 4.71 eV for Mo₃Ga and Mo–S nearest across (its joined cell's furthest atom, of Cd, moved 0.92 Å; less sure, for charge in r²SCAN's own bands)", "another pair of endings ties with the first, in this ranking or in the potential's alone, so its values could have come first"], "bonding": "shortest distance across 2.38 Å (Mo–S, the film's atom first); contacts within 1.17 times their covalent radii and 0.7 Å of both atoms' shortest: Mo–S 16.5 per nm² at 2.38–2.67 Å, Ga–Cd 4.1 per nm² at 2.78–2.91 Å, Mo–Cd 14.4 per nm² at 2.85–3.16 Å", "structure": {"cell_A": [[6.761, 0.0, 0.0], [0.0, 7.187, 0.0], [0.0, 0.0, 43.2]], "symbols": "Cd Cd S S Cd Cd S S Cd Cd S S Cd Cd S S Cd Cd S S Cd Cd S S Cd Cd S S Cd Cd S S Cd Cd S S Mo Mo Ga Mo Mo Mo Ga Mo Mo Mo Ga Mo Mo Mo Ga Mo Mo Mo Ga Mo Mo Mo Ga Mo Mo Mo Ga Mo Mo Mo Ga Mo Mo Mo Ga Mo Mo Mo Ga Mo", "substrate_atoms": 36, "positions_from_the_learned_potential_A": [[6.43, 4.38, 7.69], [3.05, 2.8, 7.69], [4.12, 4.92, 7.07], [0.74, 2.27, 7.07], [6.75, 1.17, 9.19], [3.37, 6.02, 9.19], [4.19, 1.24, 9.29], [0.81, 5.95, 9.29], [6.74, 4.77, 11.38], [3.36, 2.42, 11.38], [4.19, 4.81, 11.31], [0.81, 2.37, 11.31], [0.0, 1.2, 13.41], [3.38, 5.99, 13.41], [4.22, 1.2, 13.41], [0.84, 5.99, 13.41], [0.0, 4.79, 15.48], [3.38, 2.4, 15.48], [4.22, 4.79, 15.48], [0.84, 2.4, 15.48], [0.0, 1.2, 17.56], [3.38, 5.99, 17.56], [4.22, 1.2, 17.56], [0.84, 5.99, 17.56], [6.74, 4.78, 19.59], [3.32, 2.45, 19.55], [4.2, 4.79, 19.66], [0.82, 2.39, 19.68], [0.22, 1.46, 21.97], [3.39, 5.98, 21.74], [4.39, 1.1, 21.42], [0.82, 6.07, 21.56], [1.36, 4.26, 23.26], [4.46, 1.34, 23.83], [5.27, 4.15, 24.16], [1.83, 0.39, 24.27], [4.52, 3.07, 35.79], [2.78, 1.28, 35.79], [5.34, 0.38, 36.13], [0.27, 2.17, 34.92], [4.5, 1.26, 33.58], [6.18, 6.68, 33.58], [5.34, 3.97, 33.49], [0.26, 2.17, 32.37], [4.5, 3.07, 31.13], [2.79, 1.28, 31.12], [5.34, 0.38, 31.13], [0.26, 2.18, 29.89], [4.51, 1.28, 28.66], [6.17, 6.66, 28.68], [5.34, 3.98, 28.67], [0.27, 2.19, 27.41], [4.49, 3.04, 26.26], [2.8, 1.34, 26.31], [5.35, 0.36, 26.16], [0.27, 2.23, 24.89], [1.14, 6.66, 35.79], [6.16, 4.87, 35.79], [1.96, 3.97, 36.13], [3.65, 5.77, 34.92], [1.12, 4.86, 33.58], [2.8, 3.08, 33.58], [1.96, 0.38, 33.49], [3.64, 5.77, 32.37], [1.12, 6.66, 31.13], [6.17, 4.87, 31.12], [1.96, 3.97, 31.13], [3.65, 5.77, 29.9], [1.13, 4.86, 28.67], [2.8, 3.08, 28.66], [1.96, 0.38, 28.69], [3.64, 5.76, 27.39], [1.1, 6.61, 26.33], [6.18, 4.92, 26.28], [1.96, 3.97, 26.1], [3.57, 5.78, 24.92]], "relaxed_positions_A": [[6.43, 4.38, 7.69], [3.05, 2.8, 7.69], [4.12, 4.92, 7.07], [0.74, 2.27, 7.07], [6.75, 1.17, 9.19], [3.37, 6.02, 9.19], [4.19, 1.24, 9.29], [0.81, 5.95, 9.29], [6.74, 4.77, 11.38], [3.36, 2.42, 11.38], [4.19, 4.81, 11.31], [0.81, 2.37, 11.31], [0.0, 1.2, 13.41], [3.38, 5.99, 13.41], [4.22, 1.2, 13.41], [0.84, 5.99, 13.41], [0.0, 4.79, 15.48], [3.38, 2.4, 15.48], [4.22, 4.79, 15.48], [0.84, 2.4, 15.48], [0.0, 1.2, 17.56], [3.38, 5.99, 17.56], [4.22, 1.2, 17.56], [0.84, 5.99, 17.56], [6.73, 4.78, 19.59], [3.32, 2.45, 19.55], [4.2, 4.79, 19.66], [0.82, 2.39, 19.67], [0.22, 1.4, 21.96], [3.42, 5.93, 21.81], [4.38, 1.08, 21.4], [0.81, 6.05, 21.57], [1.38, 4.26, 23.26], [4.39, 1.48, 23.8], [5.32, 4.14, 24.2], [1.85, 0.37, 24.29], [4.52, 3.07, 35.82], [2.78, 1.28, 35.82], [5.34, 0.38, 36.16], [0.27, 2.18, 34.96], [4.5, 1.27, 33.62], [6.18, 6.68, 33.62], [5.34, 3.98, 33.52], [0.27, 2.18, 32.4], [4.5, 3.07, 31.16], [2.8, 1.28, 31.16], [5.34, 0.38, 31.16], [0.27, 2.18, 29.91], [4.51, 1.28, 28.69], [6.17, 6.67, 28.71], [5.34, 3.98, 28.7], [0.27, 2.18, 27.41], [4.47, 3.03, 26.27], [2.82, 1.35, 26.3], [5.34, 0.36, 26.16], [0.27, 2.22, 24.92], [1.14, 6.66, 35.82], [6.16, 4.88, 35.82], [1.96, 3.97, 36.16], [3.65, 5.77, 34.96], [1.12, 4.86, 33.62], [2.8, 3.09, 33.62], [1.96, 0.38, 33.52], [3.65, 5.77, 32.4], [1.12, 6.66, 31.16], [6.18, 4.88, 31.16], [1.96, 3.97, 31.16], [3.65, 5.77, 29.91], [1.13, 4.86, 28.69], [2.8, 3.08, 28.68], [1.96, 0.38, 28.71], [3.64, 5.76, 27.41], [1.07, 6.61, 26.33], [6.21, 4.94, 26.3], [1.97, 3.97, 26.1], [3.6, 5.78, 24.93]], "largest_force_eV_per_A": 0.054}, "notes_on_the_results": {"warnings": ["The joined cell has rearranged, moving an atom of S in CdS by 2.3 Å, and another search could end elsewhere."]}, "run_times": ["structure search with the learned potential PET-MAD and D3 (76 atoms): 239 s on 16 vCPUs (AMD EPYC).", "r²SCAN+rVV10 potentials and edges of a bulk crystal in our DFT code (4 atoms): 5 s on 16 vCPUs (Intel Xeon).", "HSE06 band edges of a bulk crystal in our DFT code (4 atoms): 23 s on 16 vCPUs (Intel Xeon).", "r²SCAN+rVV10 relaxation of a slab in our DFT code, 5 runs (36 to 76 atoms): 16 to 372 s each on 16 vCPUs (AMD EPYC, Intel Xeon).", "r²SCAN+rVV10 single point of a slab in our DFT code, 5 runs (36 to 76 atoms): 40 to 267 s each on 16 vCPUs (AMD EPYC, Intel Xeon)."]}